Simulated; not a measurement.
{"formula": "Ca5Au6Ga4", "space_group": "Cm", "property": "plasma frequency and Fermi velocity", "method": {"name": "r²SCAN", "program": "The DFT code and BoltzTraP2 26.3.1", "known_error": "In our tests on 28 metals, its plasma frequencies missed the measured ones by 13% in the median and were mostly too high, most of all in the magnets Fe and FeSn, at 1.7 and 2.6 times the measured."}, "notes": ["BoltzTraP2 interpolated the bands from 5377 irreducible k-points. The sums over the Fermi surface are at 300 K, without spin–orbit coupling. The plasma frequency is Drude's, unscreened. All electrons are taken to have one mean free path λ, which isn't calculated. Correlations that make electrons heavier are left out."], "values": {"plasma_frequency_eV": 2.64, "rms_fermi_velocity_1e5_m_per_s": 3.57, "resistivity_times_mean_free_path_1e-16_ohm_m2": 28.9, "lowest_plasma_frequency_eV": 1.33, "highest_plasma_frequency_eV": 3.9, "resistivity_times_mean_free_path_along_best_axis_1e-16_ohm_m2": 13.9, "resistivity_times_mean_free_path_along_worst_axis_1e-16_ohm_m2": 81.4}, "structure": {"cell": {"a": 10.674, "b": 4.534, "c": 26.962, "beta": 97.77}, "sites": [["Ca", "2a", 0, 0, 0], ["Ca", "2a", 0.0289, 0, 0.5165], ["Ca", "2a", 0.1792, 0, 0.3958], ["Ca", "2a", 0.2567, 0, 0.9176], ["Ca", "2a", 0.3968, 0, 0.7984], ["Ca", "2a", 0.4381, 0, 0.3151], ["Ca", "2a", 0.5901, 0, 0.1979], ["Ca", "2a", 0.6434, 0, 0.7183], ["Ca", "2a", 0.7792, 0, 0.5953], ["Ca", "2a", 0.8475, 0, 0.1162], ["Au", "2a", 0.0963, 0, 0.8022], ["Au", "2a", 0.1161, 0, 0.6355], ["Au", "2a", 0.1376, 0, 0.1177], ["Au", "2a", 0.3136, 0, 0.5106], ["Au", "2a", 0.3133, 0, 0.0324], ["Au", "2a", 0.4803, 0, 0.6008], ["Au", "2a", 0.4936, 0, 0.4308], ["Au", "2a", 0.5474, 0, 0.9191], ["Au", "2a", 0.7285, 0, 0.3161], ["Au", "2a", 0.7331, 0, 0.8374], ["Au", "2a", 0.9041, 0, 0.2316], ["Au", "2a", 0.9284, 0, 0.7125], ["Ga", "2a", 0.1402, 0, 0.2766], ["Ga", "2a", 0.2914, 0, 0.2031], ["Ga", "2a", 0.3457, 0, 0.6779], ["Ga", "2a", 0.549, 0, 0.0781], ["Ga", "2a", 0.7006, 0, 0.0043], ["Ga", "2a", 0.728, 0, 0.4751], ["Ga", "2a", 0.8814, 0, 0.4021], ["Ga", "2a", 0.9638, 0, 0.8804]], "relaxed_in": "r²SCAN", "starting_structure": "a guess, made by putting other elements into another crystal's structure, and relaxing or resizing it with learned potentials"}, "ground_state": {"method": "r²SCAN", "program": "dft", "energy_above_hull_meV_per_atom": 0, "magnetic_order": "none"}, "notes_on_the_results": {"notes": ["The plasma frequency is 3.90 eV along b, 2.01 at 30° from [101] and 1.33 at 17° from [10−1], with a root mean square of 2.64. On their own k-mesh, these sums have 0.45 states per eV and atom at the Fermi level.", "The resistivity times λ is 13.9 × 10⁻¹⁶ Ω m² along b, 51.5 at 26° from [101] and 81.4 at 21° from [10−1], with a harmonic mean of 28.9."]}, "run_times": {"this_property": ["r²SCAN single point with band energies, 25 runs (30 atoms, 80 k-points): from 68 s (bands at 114 k-points) to 17 min (bands at 320 k-points) on 16 vCPUs, summing to 3.3 h.", "BoltzTraP2, band interpolation and Boltzmann transport, 5 runs (30 atoms, 16 bands): from 2 s (114 irreducible k-points) to 17 s (1,861 irreducible k-points) on 4 vCPUs (AMD EPYC), summing to 30 s.", "BoltzTraP2, band interpolation and Boltzmann transport (30 atoms, 16 bands, 5,377 irreducible k-points): 65 s on 32 vCPUs (Intel Xeon).", "Together these used 53 vCPU-hours."]}}